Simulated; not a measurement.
{"formula": "Ba3AgBiO6", "space_group": "R-3c", "property": "band gap", "method": {"name": "HSE06, without phonons or spin–orbit coupling, but for the values that name the coupling", "program": "dft", "known_error": "In our tests on 80 compounds of Cu or Ag, HSE06 missed the measured gap by 0.35 eV on average, and was usually too narrow."}, "notes": ["The change that spin–orbit coupling makes to the gap is from HSE06 made self-consistent with it.", "Coordinates of k are in the reciprocal axes of the conventional cell."], "values": {"band_gap_eV": 2.72, "gap_type": "indirect", "valence_top_at": "zone-boundary point k = (0.5, 0.5, 0)", "conduction_bottom_at": "Γ", "least_direct_gap_eV": 3.02, "least_direct_gap_at": "Γ", "band_gap_with_spin_orbit_eV": 2.73, "least_direct_gap_with_spin_orbit_eV": 2.99}, "structure": {"cell": {"a": 10.37, "c": 12.42}, "sites": [["Ag", "6a", 0, 0, 0.25], ["Ba", "18e", 0.348, 0, 0.25], ["Bi", "6b", 0, 0, 0], ["O", "36f", 0.02, 0.1765, 0.4009]], "relaxed_in": "r²SCAN", "starting_structure": "a guess, made by putting other elements into another crystal's structure, and relaxing or resizing it with learned potentials"}, "ground_state": {"method": "r²SCAN", "program": "dft", "energy_above_hull_meV_per_atom": 0, "band_gap_eV": 1.72, "band_gap_with_spin_orbit_eV": 1.71, "magnetic_order": "none"}, "run_times": {"this_property": ["HSE06 single point (22 atoms, 32 k-points): 30 s on 16 vCPUs (AMD EPYC).", "HSE06 single point with band energies (22 atoms, 3×3×3 k-mesh, bands at 1 k-point): 43 s on 16 vCPUs (AMD EPYC).", "HSE06+SOC single point with band energies (22 atoms, 3×3×3 k-mesh, bands at 1 k-point): 6.3 min on 16 vCPUs (AMD EPYC).", "Together these used 2.0 vCPU-hours."]}}